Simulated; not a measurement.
{"formula": "KTc2O2F9", "space_group": "P2/c", "property": "magnetic ground state among collinear orders", "method": {"name": "r²SCAN+rVV10", "program": "dft", "known_error": "On insulators without a U in our tests, it told rightly whether a magnet has a net moment or is an antiferromagnet in 124 of 135, missed measured ordered moments by 0.4 μB on average, and gave an order to 9 of 22 that really have none. Its competing phases and elements may have used any of our builds. Put on one zero, their energies agreed within 0.13 meV per atom in nine of ten, but about one magnetic run in fifty ended in another state."}, "notes": ["The moments are spins alone, and a site's is that within a sphere whose radius is about 0.4 of its atom's shortest bond. That holds only a third to three quarters of a 4d or 5d ion's spin.", "A label such as F2 counts that element's sites, in the structure's order.", "Without a U, the gap in r²SCAN+rVV10 of a compound with moments on an open d shell can be several times too narrow."], "caution": "Some of these results are doubtful; see the notes after them.", "values": {"magnetic_order": "ferromagnetic", "kind_of_order_is_decided_in_this_method": false, "net_moment_μB_per_formula_unit": 2.0, "magnetisation_T": 0.12, "site_moments_μB": {"Tc": 0.44, "O": -0.09, "F2": 0.06, "F3": 0.05, "F4": 0.06, "F5": 0.07}, "list_of_orders": [{"order": "spins opposed in none of the Tc–Tc pairs at 4.01 Å, none at 4.56 Å and 1/3 at 4.92 Å", "energy_meV_per_magnetic_atom": -0.4}, {"order": "spins opposed in none of the Tc–Tc pairs at 4.01 Å, all at 4.56 Å and none at 4.92 Å", "energy_meV_per_magnetic_atom": -0.4}, {"order": "spins opposed in all of the Tc–Tc pairs at 4.01 Å, none at 4.56 Å and 1/3 at 4.92 Å", "energy_meV_per_magnetic_atom": -0.4}, {"order": "spins opposed in all of the Tc–Tc pairs at 4.01 Å, all at 4.56 Å and none at 4.92 Å", "energy_meV_per_magnetic_atom": -0.4}, {"order": "parallel spins", "energy_meV_per_magnetic_atom": 0}]}, "structure": {"cell": {"a": 5.414, "b": 4.926, "c": 14.651, "beta": 105.6}, "sites": [["K", "2e", 0, 0.1547, 0.25], ["Tc", "4g", 0.358, 0.2588, 0.6089], ["O", "4g", 0.2471, 0.3875, 0.5033], ["F", "2f", 0.5, 0.9017, 0.25], ["F", "4g", 0.1076, 0.3802, 0.666], ["F", "4g", 0.1875, 0.0751, 0.0942], ["F", "4g", 0.3517, 0.0758, 0.9041], ["F", "4g", 0.4275, 0.4582, 0.3344]], "relaxed_in": "r²SCAN+rVV10", "starting_structure": "a guess, made by putting other elements into another crystal's structure, and relaxing or resizing it with learned potentials"}, "ground_state": {"method": "r²SCAN+rVV10", "program": "dft", "energy_above_hull_meV_per_atom": 0}, "notes_on_the_results": {"notes": ["By their coarse meshes of k-points, the list's energies can be several meV off.", "The lowest orders that were compared lie within 1 meV per magnetic atom of each other, so in this method the crystal would order only below about 10 K, if at all, unless other pairs of spins couple more strongly.", "The magnetic order is undecided, since the lowest states are too close to rank with confidence. One of them has opposed spins and no net moment, and the values are for another.", "No state is clearly lower than this one, of those found from 18 collinear starts. The list's distances and energies, per Tc, are from rougher runs with fewer k-points, on the structure relaxed from parallel spins. With the full k-points, and relaxed only where that promised a gain, the best other state lies 0.4 meV per Tc lower. That is so slight that parallel spins are shown by convention. The gap depends on the order: in r²SCAN+rVV10 and on the same k-points, another state, with opposed spins and no net moment, has a gap that is 0.14 eV wider. The list leaves out further states, from −0.1 up."]}}